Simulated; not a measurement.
{"series": "Local modes of Ca_Ga–F_i in wurtzite GaN, by charge", "what_changes": "the charge", "about": "These values are gathered from the members' own records, and the series may have further members that aren't given here. A pair of members is compared in the methods that have both. The methods disagree on it if two put it in opposite orders, each by more than any stated margin, and it's otherwise too close to tell if one is within that margin. Signs are counted likewise. A percentage is null where the mean size is within the margin. Agreement between methods doesn't show that they're right.", "quantities": [{"quantity": "the harmonic wavenumber of the highest local vibrational mode of the defect's light atoms and their neighbours, in cm⁻¹", "methods_and_checks": ["Plane-wave PAW DFT in VASP, by finite displacements, in cells of 64 to 224 sites. Each method relaxes the defect itself, on one fixed lattice. A mode counts as local only outside the host's phonon bands, so a defect with none may still vibrate faster than one whose mode lies in a gap between them. Another method's value is for the mode that is highest in r²SCAN, though it may not be that method's own highest. It's r²SCAN's value times their ratio, which may be from a smaller cell or fewer k-points. A small v is a vacancy. For modes of heavier atoms, r²SCAN passed a check against 45 measured lines in semiconductors, with none in an oxide. It found no mode for one. Its harmonic values of the rest were 2.0% off on average and 9% at worst, and its changes between defects in one host were 8% off, with the right sign in 269 of the 270 that were over 3%. HSE06 was about 2% off, and PBEsol and RPBE 3 to 4% too low."], "members": [{"member": "-2", "note": "In r²SCAN it lies 10% above the host's phonon bands. It's mostly a motion of the atoms about the light ones.", "r²SCAN": 819.0, "HSE06": 821.0, "PBEsol": 793.0, "RPBE": 807.0}, {"member": "-1", "note": "In r²SCAN it lies 15% above the host's phonon bands. It's mostly a motion of the atoms about the light ones.", "r²SCAN": 851.0, "HSE06": 854.0, "PBEsol": 792.0, "RPBE": 811.0}], "agreement": {"margin": 10.0, "all methods": {"on_each_member's_sign": {"agree": 2, "disagree": 0}, "on_each_pair's_order": {"agree": 0, "disagree": 0, "too_close_to_tell": 1}}, "HSE06 against r²SCAN": {"on_each_member's_sign": {"agree": 2, "disagree": 0}, "on_each_pair's_order": {"agree": 1, "disagree": 0}, "mean_difference": 2.5, "mean_absolute_difference_as_percent_of_the_mean_size": 0.3, "mean_absolute_difference_in_changes_between_members_as_percent_of_their_mean_size": 3.1}, "PBEsol against r²SCAN": {"on_each_member's_sign": {"agree": 2, "disagree": 0}, "on_each_pair's_order": {"agree": 0, "disagree": 0, "too_close_to_tell": 1}, "mean_difference": -42.5, "mean_absolute_difference_as_percent_of_the_mean_size": 5.1, "mean_absolute_difference_in_changes_between_members_as_percent_of_their_mean_size": 103.1}, "RPBE against r²SCAN": {"on_each_member's_sign": {"agree": 2, "disagree": 0}, "on_each_pair's_order": {"agree": 0, "disagree": 0, "too_close_to_tell": 1}, "mean_difference": -26.0, "mean_absolute_difference_as_percent_of_the_mean_size": 3.1, "mean_absolute_difference_in_changes_between_members_as_percent_of_their_mean_size": 87.5}}}]}